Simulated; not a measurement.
{"material": "amorphous Ge₂₇Sb₁₁As₉Se₅₃", "family": "chalcogenide glasses", "design": {"Ge": 27, "As": 9, "Sb": 11, "Si": 0, "Ga": 0, "chalcogens": {"Se": 100}}, "nominal_atomic_percent": {"Ge": 27, "Sb": 11, "As": 9, "Se": 53.0}, "method": "One small cell of this glass, which a learned potential quenched from the melt. r²SCAN-D3 in the DFT code relaxed the atoms without spin, in a cell whose volume the potential had set, and HSE06 was run on the result. A gap lies between a cell's highest filled and lowest empty levels at Γ. The gap without tail states leaves about four orbitals per hundred atoms out of each band. The formation energy is from the elements' crystals, with no correction. The quench is many orders of magnitude faster than any real melt's, and the glass has no hydrogen or pores, so a deposited film may be denser or lighter. This composition may crystallise or unmix when it is really melted. In tests r²SCAN-D3 lowered the potential's resting cells by 20 to 75 meV/atom, so the potential's structures are approximate.", "check_against_measurements": "None of these values has been checked against measurements.", "atoms_in_the_cell": {"As": 7, "Ge": 22, "Sb": 9, "Se": 42}, "shows_crystalline_order": false, "formation_energy_ev_per_atom": -0.152, "r2scan_gap_ev": 0.743, "r2scan_gap_without_tail_states_ev": 1.554, "hse06_gap_ev": 1.053, "hse06_gap_without_tail_states_ev": 1.977, "relaxation": {"converged": true, "steps": 21, "energy_change_ev": -2.398, "largest_force_left_ev_per_angstrom": 0.047}, "structure_from_the_learned_potential": {"cubic_cell_side_angstrom": 13.275, "positions_angstrom": {"As": [[3.214, 12.256, 11.951], [3.502, 11.138, 0.858], [3.112, 9.231, 10.642], [9.713, 8.267, 0.962], [11.835, 8.027, 4.266], [8.741, 5.818, 3.555], [9.862, 9.142, 3.291]], "Ge": [[10.831, 11.232, 2.445], [4.104, 9.108, 12.92], [2.045, 3.111, 2.439], [3.542, 0.499, 6.046], [4.17, 7.851, 3.165], [7.173, 12.741, 7.99], [9.381, 6.021, 6.369], [3.142, 4.271, 4.353], [10.008, 10.041, 12.384], [10.814, 1.306, 10.804], [8.325, 3.393, 3.357], [2.248, 11.657, 3.668], [7.968, 3.494, 9.933], [12.521, 10.744, 9.623], [6.683, 6.937, 7.755], [8.57, 3.205, 0.218], [0.196, 3.315, 5.538], [12.421, 2.899, 0.112], [4.199, 7.341, 9.525], [11.233, 3.519, 7.738], [2.17, 1.045, 12.747], [5.315, 10.569, 5.375]], "Sb": [[2.428, 10.986, 7.969], [8.094, 13.106, 3.823], [6.074, 11.768, 0.722], [0.761, 7.898, 10.793], [9.039, 9.614, 9.744], [7.445, 6.772, 1.305], [11.363, 5.648, 3.006], [0.483, 8.435, 2.468], [4.33, 3.768, 11.237]], "Se": [[9.643, 1.925, 8.55], [8.405, 8.267, 6.82], [4.974, 5.789, 4.095], [0.857, 12.46, 9.452], [6.044, 9.308, 3.316], [7.317, 4.803, 6.963], [12.515, 9.984, 11.916], [8.393, 1.587, 11.763], [13.205, 0.639, 0.156], [0.002, 8.793, 8.449], [11.555, 6.806, 0.591], [3.549, 7.19, 0.907], [5.427, 13.203, 11.925], [10.692, 12.94, 4.055], [6.776, 10.761, 9.377], [4.412, 12.821, 8.065], [9.738, 12.022, 0.44], [0.791, 4.473, 0.898], [11.082, 3.488, 5.34], [2.821, 5.449, 9.837], [7.729, 11.403, 5.83], [6.461, 9.519, 12.703], [13.175, 10.939, 2.025], [6.477, 6.897, 10.13], [3.813, 2.857, 6.232], [5.727, 2.704, 9.327], [1.4, 12.579, 5.983], [11.648, 3.601, 11.285], [2.217, 2.319, 10.776], [4.695, 12.822, 4.158], [1.211, 5.444, 5.182], [3.593, 1.8, 1.221], [4.505, 7.72, 7.185], [10.449, 11.586, 8.837], [0.667, 1.714, 3.801], [7.846, 2.007, 5.228], [0.217, 2.769, 7.869], [10.77, 5.688, 8.456], [6.733, 2.866, 1.679], [8.336, 5.339, 12.554], [10.456, 2.749, 1.654], [2.351, 9.046, 4.363]]}}, "structure_relaxed_by_dft": {"cubic_cell_side_angstrom": 13.275, "positions_angstrom": {"As": [[3.62, 12.267, 12.02], [3.451, 11.03, 0.879], [3.064, 9.102, 10.541], [9.416, 8.313, 0.982], [11.588, 8.065, 4.25], [8.619, 5.633, 3.487], [9.61, 9.141, 3.326]], "Ge": [[10.655, 11.281, 2.705], [3.992, 9.006, 12.9], [2.082, 3.088, 2.333], [3.376, 0.431, 5.947], [4.041, 7.913, 3.178], [6.797, 12.842, 8.106], [9.855, 6.413, 6.495], [3.061, 4.306, 4.233], [9.635, 10.28, 12.562], [11.001, 1.331, 10.556], [8.59, 3.067, 3.337], [2.103, 11.595, 3.477], [8.117, 4.01, 9.448], [12.201, 10.803, 9.796], [6.867, 6.973, 7.875], [9.012, 3.003, 0.003], [0.121, 3.367, 5.368], [12.657, 2.852, 13.224], [4.333, 7.252, 9.643], [11.392, 3.666, 7.738], [2.462, 0.971, 12.748], [5.132, 10.547, 5.525]], "Sb": [[2.103, 10.967, 8.079], [7.993, 13.252, 4.036], [6.125, 11.43, 1.036], [0.999, 7.538, 10.085], [8.674, 9.721, 9.864], [7.473, 5.95, 1.079], [11.235, 5.669, 2.986], [0.109, 8.425, 2.301], [4.732, 3.653, 11.222]], "Se": [[9.761, 2.11, 8.45], [8.532, 8.511, 7.19], [4.87, 5.821, 4.117], [0.696, 12.404, 9.753], [5.962, 9.246, 3.469], [7.716, 4.947, 6.977], [11.982, 9.763, 11.889], [8.718, 1.38, 11.666], [0.212, 0.604, 0.069], [13.106, 9.193, 8.264], [11.486, 7.129, 0.686], [3.496, 7.102, 0.999], [5.77, 13.254, 12.417], [10.587, 12.923, 4.422], [6.388, 10.776, 9.425], [4.162, 13.068, 8.097], [9.546, 12.193, 0.809], [0.968, 4.467, 0.75], [11.035, 3.58, 5.344], [3.026, 5.328, 10.023], [7.427, 11.527, 5.971], [6.401, 9.297, 12.815], [12.899, 10.917, 1.87], [6.65, 6.741, 10.25], [3.57, 2.811, 6.107], [5.967, 2.793, 9.161], [1.248, 12.531, 5.971], [11.966, 3.618, 11.135], [2.564, 2.275, 10.806], [4.497, 12.662, 4.12], [1.133, 5.498, 4.956], [3.754, 1.817, 1.303], [4.646, 7.533, 7.291], [10.141, 11.711, 9.015], [0.562, 1.765, 3.632], [7.353, 2.099, 5.292], [0.349, 2.841, 7.677], [11.115, 5.82, 8.593], [6.981, 3.156, 1.287], [9.072, 5.213, 12.445], [10.847, 2.593, 1.525], [2.274, 9.078, 4.361]]}}, "run_times": ["a learned potential's quench at 0.5 K/ps in LAMMPS, 4 melts to a run, 4 runs (400 atoms): 6,026 to 7,095 s each on 4 vCPUs (AMD EPYC).", "a learned potential's quench of 6 small cells in LAMMPS (81 atoms): 502 s on 4 vCPUs (AMD EPYC).", "r²SCAN-D3 relaxation, 6 runs (79 to 81 atoms): 149 to 314 s each on 16 vCPUs (AMD EPYC).", "r²SCAN-D3 single point, 6 runs (79 to 81 atoms): 11 to 24 s each on 16 vCPUs (AMD EPYC, Intel Xeon).", "HSE06 single point, 6 runs (79 to 81 atoms): 29 to 52 s each on 16 vCPUs (AMD EPYC, Intel Xeon)."]}